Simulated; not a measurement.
{"property": "how strain changes a point defect's energies", "host": "rutile SnO2", "formula": "SnO2", "defect": "Pt on a site of Sn", "symbol": "Pt_Sn", "method": "Plane-wave PAW DFT, in a supercell of 120 sites with one k-point away from Γ, Gaussian smearing of 0.01 eV and no symmetry, at 0 K and without vibrations, dispersion or spin–orbit coupling. Each charge starts from its own lowest site, structure and spin, which a search of many sites, rebonded shapes and random moves had found in r²SCAN and HSE06, without strain. HSE06 relaxed the atoms to 0.005 eV/Å without strain, and to 0.01 at each strain of the series. DD-r²SCAN and r²SCAN each moved the atoms again, without strain. Each method has its own lattice and elastic constants, and its cutoff's middle is 510 eV in HSE06, 570 eV in DD-r²SCAN and 570 eV in r²SCAN. DD-r²SCAN is a dielectric-dependent global hybrid on r²SCAN, whose 24.3% of exact exchange is the inverse of r²SCAN's optical permittivity. G₀W₀ gives only the slope of the host's gap, on r²SCAN's orbitals and lattice and among 4×4×4 k-points, and warned that its gap or screening isn't converged. Each relaxed cell was searched for lower electronic states, with an open shell's net spin held. A strained one starts from the unstrained structure and magnetic order, so another form may come lower under strain. Dipoles come from the stress less the perfect supercell's, averaged over the defect's own symmetry. Charged formation energies have Kumagai and Oba's correction, with r²SCAN's static permittivity and its slope in the strain. Their dipoles take the band edge's own slope, in place of the program's estimated offset.", "known_error": "Against measurements, and as a share of their mean size, HSE06 missed the volumes of 12 dopants in Si, Ge, GaAs and diamond by 20% on average, the pressure shifts of 16 levels in Si, Ge, GaAs and InP by 19%, and the traceless dipoles of 6 defects in Si and diamond by 26%, with every clear sign right. Most of those levels' shifts are largely the band's own. No other host was checked, and so no oxide or nitride.", "definitions": "Strain and stress are positive in tension. The conventional cell's a lies along x and its b in the plane of x and y, and tensors are listed as xx, yy, zz, yz, xz and xy. The elastic dipole is minus the formation energy's slope in the strain, with the atoms' chemical potentials fixed. The relaxation volume is that energy's slope in the pressure, where 1 Å³ is 6.24 meV/GPa. It's the crystal's change of volume at a fixed number of sites. An atom's listed neighbours are only its nearest, and may leave out bonds that are over about a tenth longer. A charged defect's values depend on where its electrons go, and have the Fermi level tied to the valence band's top unless they name the conduction band. Where a strain splits either edge, dipoles and slopes take its mean, while the series takes the highest valence state and the lowest conduction one. Under biaxial strain the crystal is a film on the named plane with a free face, and under uniaxial stress a bar along the named direction with free sides, both by linear elasticity. The values hold only for the printed form and its copies under the host's symmetry. Any form on an unlike site or along an unlike bond wasn't strained, though it can lie close in energy and have slopes of the other sign.", "notes": ["All the methods share a supercell and k-point that needn't have the host's symmetry. Where an unpaired electron has nearly equal orbitals to choose from, that can pick one or turn the dipole."], "host_crystal": {"space_group": "P4_2/mnm", "a_b_c_Å": {"HSE06": [4.755, 4.755, 3.188], "DD-r²SCAN": [4.721, 4.721, 3.172], "r²SCAN": [4.76, 4.76, 3.201]}, "volume_per_atom_Å3": {"HSE06": 12.01, "DD-r²SCAN": 11.78, "r²SCAN": 12.08}, "bulk_modulus_GPa": {"HSE06": 206, "DD-r²SCAN": 227, "r²SCAN": 203}, "elastic_constants_in_HSE06_GPa": {"C11": 259, "C12": 173, "C13": 155, "C33": 454, "C44": 101, "C66": 206}, "band_gap_eV": {"HSE06": 2.94, "DD-r²SCAN": 4.32, "r²SCAN": 1.78}, "gap_under_pressure_meV_per_GPa": {"HSE06": 55.0, "DD-r²SCAN": 53.7, "r²SCAN": 53.5, "G₀W₀": 69.0}, "dipole_to_add_per_unit_charge_for_the_conduction_band_in_HSE06_eV": [10.5, 10.5, 15.2, 0.0, 0.0, 0.0]}, "states": [{"charge": 1, "net_spin_μB": 1, "structure_in_HSE06": {"point_group_within_0.04_Å": "mmm", "in_words": "One Pt has 6 O at 1.94 to 1.99 Å, and lies on a site of Sn, which in the perfect crystal has 6 neighbours at a mean 2.06 Å. The largest moments, in μB, are 0.44 on Pt, 0.19 on O and 0.19 on O.", "nearest_atoms_Å": ["Pt 0.00 0.00 0.00", "O -1.37 -1.37 0.00", "O 1.37 1.37 0.00", "O -0.89 0.89 1.54", "O 0.89 -0.89 -1.54", "O 0.89 -0.89 1.54", "O -0.89 0.89 -1.54"]}, "Bader_charges_and_volumes_in_HSE06": "Pt +1.96 e and 11.7 Å³; the perfect host's O -1.32 e and 13.1 Å³; the perfect host's Sn +2.64 e and 9.8 Å³", "elastic_dipole_eV": {"HSE06": [-6.9, -6.9, -3.8, 0.0, 0.0, -1.7], "DD-r²SCAN": [-7.3, -7.3, -3.8, 0.0, 0.0, -1.7], "r²SCAN": [-6.1, -6.1, -3.1, 0.0, 0.0, -1.7]}, "relaxation_volume_Å3": {"HSE06": -5.0, "DD-r²SCAN": -4.7, "r²SCAN": -4.4}, "relaxation_volume_with_the_Fermi_level_at_the_conduction_band_Å3": {"HSE06": 3.9, "DD-r²SCAN": 3.9, "r²SCAN": 4.2}, "slopes_of_the_formation_energy": {"meV_per_%_of_biaxial_strain": {"(0 0 1)": {"HSE06": 112, "DD-r²SCAN": 120, "r²SCAN": 101}}, "meV_per_%_of_strain_under_uniaxial_stress": {"[1 0 0]": {"HSE06": 23, "DD-r²SCAN": 24, "r²SCAN": 20}}}}, {"charge": 0, "net_spin_μB": 0, "structure_in_HSE06": {"point_group_within_0.1_Å": "mmm", "in_words": "One Pt has 6 O at 2.01 Å, and lies on a site of Sn, which in the perfect crystal has 6 neighbours at a mean 2.06 Å.", "nearest_atoms_Å": ["Pt 0.00 0.00 0.00", "O -1.42 -1.42 0.00", "O 1.42 1.42 0.00", "O -0.90 0.90 1.56", "O 0.90 -0.90 -1.56", "O 0.90 -0.90 1.56", "O -0.90 0.90 -1.56"]}, "Bader_charges_and_volumes_in_HSE06": "Pt +1.76 e and 12.4 Å³", "elastic_dipole_eV": {"HSE06": [-5.1, -5.1, -4.4, 0.0, 0.0, -0.6], "DD-r²SCAN": [-5.2, -5.2, -4.3, 0.0, 0.0, -0.5], "r²SCAN": [-4.6, -4.6, -3.5, 0.0, 0.0, -0.5]}, "relaxation_volume_Å3": {"HSE06": -3.9, "DD-r²SCAN": -3.5, "r²SCAN": -3.4}, "slopes_of_the_formation_energy": {"meV_per_%_of_biaxial_strain": {"(0 0 1)": {"HSE06": 73, "DD-r²SCAN": 73, "r²SCAN": 67}}, "meV_per_%_of_strain_under_uniaxial_stress": {"[1 0 0]": {"HSE06": 15, "DD-r²SCAN": 15, "r²SCAN": 13}}}}], "levels": [{"transition": "(+1/0)", "above_the_valence_band_eV": {"HSE06": 0.82, "DD-r²SCAN": 1.27, "r²SCAN": 0.33}, "growth_of_its_distance_from_the_valence_band_meV_per_GPa": {"HSE06": 7, "DD-r²SCAN": 7, "r²SCAN": 6}, "growth_of_its_distance_from_the_conduction_band_meV_per_GPa": {"HSE06": 48, "DD-r²SCAN": 47, "r²SCAN": 47}}], "agreement_of_the_methods": "Each of the defect's volumes and slopes has 3 methods. Of the 9 that aren't close to zero, they agree on every sign, and their range is a median 12% of the largest size. They agree on the order of the charges' volumes.", "series_in_HSE06": {"hydrostatic_pressure": {"volume_change_%": [-1.5, 0.0, 1.5], "pressure_GPa": [3.22, 0.0, -2.96], "band_gap_eV": [3.117, 2.944, 2.778], "charge_+1": {"change_in_formation_energy_meV": [-96, 0, 91], "the_same_at_the_conduction_band_meV": [77, 0, -75], "mean_distance_from_Pt_to_its_6_nearest_O_Å": [1.965, 1.973, 1.98]}, "charge_0": {"change_in_formation_energy_meV": [-76, 0, 74], "mean_distance_from_Pt_to_its_6_nearest_O_Å": [2.002, 2.01, 2.019]}, "(+1/0)_above_the_valence_band_eV": [0.835, 0.816, 0.799]}, "biaxial_strain_on_(0 0 1)": {"strain_%": [-2.0, -1.0, 0.0, 1.0, 2.0], "stress_GPa": [-6.99, -3.38, 0.0, 3.14, 6.02], "volume_change_per_unit_strain": 1.32, "band_gap_eV": [3.184, 3.058, 2.944, 2.844, 2.76], "rise_of_the_valence_top_beyond_its_mean_slope_meV": [-8, -2, 0, -2, -9], "charge_+1": {"change_in_formation_energy_meV": [-236, -113, 0, 105, 200], "the_same_at_the_conduction_band_meV": [4, 1, 0, 4, 16], "mean_distance_from_Pt_to_its_6_nearest_O_Å": [1.962, 1.968, 1.973, 1.977, 1.982]}, "charge_0": {"change_in_formation_energy_meV": [-148, -73, 0, 72, 143], "mean_distance_from_Pt_to_its_6_nearest_O_Å": [1.997, 2.004, 2.01, 2.017, 2.023]}, "(+1/0)_above_the_valence_band_eV": [0.904, 0.856, 0.816, 0.784, 0.76]}, "uniaxial_stress_along_[1 0 0]": {"strain_%": [-1.0, 0.0, 1.0], "stress_GPa": [-1.34, 0.0, 1.36], "volume_change_per_unit_strain": 0.27, "band_gap_eV": [2.968, 2.944, 2.923], "charge_+1": {"change_in_formation_energy_meV": [-26, 0, 20], "the_same_at_the_conduction_band_meV": [-2, 0, -1], "mean_distance_from_Pt_to_its_6_nearest_O_Å": [1.972, 1.973, 1.974]}, "charge_0": {"change_in_formation_energy_meV": [-16, 0, 15], "mean_distance_from_Pt_to_its_6_nearest_O_Å": [2.009, 2.01, 2.012]}, "(+1/0)_above_the_valence_band_eV": [0.826, 0.816, 0.811]}}, "run_times": ["HSE06 relaxation and search for lower states of the perfect supercell, in the DFT code (120 atoms): 27 s on one H200.", "HSE06 relaxation and search for lower states, in the DFT code, 2 runs (120 atoms): 24 to 33 s each on one H100.", "HSE06 relaxations and searches for lower states under strain of the perfect supercell, in the DFT code, 2 runs (120 atoms): 42 to 43 s each on one H200.", "HSE06 relaxations and searches for lower states under strain of the perfect supercell, in the DFT code (120 atoms): 67 s on one H100.", "HSE06 relaxations and searches for lower states under strain, in the DFT code, 2 runs (120 atoms): 142 to 187 s each on one H100.", "DD-r²SCAN relaxation and search for lower states of the perfect supercell, in the DFT code (120 atoms): 31 s on one H200.", "DD-r²SCAN relaxation and search for lower states, in the DFT code, 2 runs (120 atoms): 36 to 49 s each on one H100.", "r²SCAN relaxation and search for lower states of the perfect supercell, in the DFT code (120 atoms): 69 s on 8 vCPUs (AMD EPYC).", "r²SCAN relaxation and search for lower states, in the DFT code, 2 runs (120 atoms): 143 to 224 s each on 8 vCPUs (AMD EPYC 9755)."]}